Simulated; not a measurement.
{"series": "Pairs of C on a site of N with a defect on a site of B in zinc-blende BN, at the charge 0", "what_changes": "the partner", "about": "These values are gathered from the members' own records, and the series may have further members that aren't given here. A pair of members is compared in the methods that have both. The methods disagree on it if two put it in opposite orders, each by more than any stated margin, and it's otherwise too close to tell if one is within that margin. Signs are counted likewise. A percentage is null where the mean size is within the margin. Agreement between methods doesn't show that they're right.", "quantities": [{"quantity": "the relaxation volume, in Å³", "methods_and_checks": ["Plane-wave PAW DFT, from supercells' stresses, with each method on its own lattice. Against measurements, and as a share of their mean size, HSE06 missed the volumes of 12 dopants in Si, Ge, GaAs and diamond by 20% on average, the pressure shifts of 16 levels in Si, Ge, GaAs and InP by 19%, and the traceless dipoles of 6 defects in Si and diamond by 26%, with every clear sign right. Most of those levels' shifts are largely the band's own. No other host was checked, and so no oxide or nitride."], "members": [{"member": "Be on a site of B", "HSE06": 4.9, "DD-r²SCAN": 5.0, "r²SCAN": 4.9}, {"member": "C on a site of B", "HSE06": 0.2, "DD-r²SCAN": 0.2, "r²SCAN": 0.3}, {"member": "Mg on a site of B", "HSE06": 10.8, "DD-r²SCAN": 10.8, "r²SCAN": 11.1}, {"member": "Si on a site of B", "HSE06": 8.4, "DD-r²SCAN": 8.4, "r²SCAN": 8.6}, {"member": "a vacancy of B", "HSE06": 2.5, "DD-r²SCAN": 2.5, "r²SCAN": 2.5}], "agreement": {"margin": 0.7, "all methods": {"on_each_member's_sign": {"agree": 4, "disagree": 0, "too_close_to_tell": 1}, "on_each_pair's_order": {"agree": 10, "disagree": 0}}, "DD-r²SCAN against HSE06": {"on_each_member's_sign": {"agree": 4, "disagree": 0, "too_close_to_tell": 1}, "on_each_pair's_order": {"agree": 10, "disagree": 0}, "mean_difference": 0.02, "mean_absolute_difference_as_percent_of_the_mean_size": 0.4, "mean_absolute_difference_in_changes_between_members_as_percent_of_their_mean_size": 0.7}, "r²SCAN against HSE06": {"on_each_member's_sign": {"agree": 4, "disagree": 0, "too_close_to_tell": 1}, "on_each_pair's_order": {"agree": 10, "disagree": 0}, "mean_difference": 0.12, "mean_absolute_difference_as_percent_of_the_mean_size": 2.2, "mean_absolute_difference_in_changes_between_members_as_percent_of_their_mean_size": 3.0}}}]}